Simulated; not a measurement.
{"formula": "La4Sb3Te", "space_group": "P2/c", "property": "plasma frequency and Fermi velocity", "method": {"name": "r²SCAN+rVV10", "program": "The DFT code and BoltzTraP2 26.3.1", "known_error": "In our tests on 28 metals, its plasma frequencies missed the measured ones by 13% in the median and were mostly too high, most of all in the magnets Fe and FeSn, at 1.7 and 2.6 times the measured."}, "notes": ["BoltzTraP2 interpolated the bands from 294 irreducible k-points. The sums over the Fermi surface are at 300 K, without spin–orbit coupling. The plasma frequency is Drude's, unscreened. All electrons are taken to have one mean free path λ, which isn't calculated. Correlations that make electrons heavier are left out."], "values": {"plasma_frequency_eV": 3.12, "rms_fermi_velocity_1e5_m_per_s": 6.62, "resistivity_times_mean_free_path_1e-16_ohm_m2": 34.1, "lowest_plasma_frequency_eV": 3.01, "highest_plasma_frequency_eV": 3.18, "resistivity_times_mean_free_path_along_best_axis_1e-16_ohm_m2": 32.9, "resistivity_times_mean_free_path_along_worst_axis_1e-16_ohm_m2": 35.9}, "structure": {"cell": {"a": 7.976, "b": 9.215, "c": 7.976, "beta": 109.44}, "sites": [["La", "4g", 0.2438, 0.1285, 0.0004], ["La", "4g", 0.2478, 0.3783, 0.497], ["Sb", "2e", 0, 0.124, 0.25], ["Sb", "2e", 0, 0.6259, 0.25], ["Sb", "2f", 0.5, 0.3739, 0.25], ["Te", "2f", 0.5, 0.8759, 0.25]], "relaxed_in": "r²SCAN+rVV10", "starting_structure": "a guess, made by putting other elements into another crystal's structure, and relaxing or resizing it with learned potentials"}, "ground_state": {"method": "r²SCAN+rVV10", "program": "dft", "energy_above_hull_meV_per_atom": 0, "magnetic_order": "none"}, "notes_on_the_results": {"notes": ["The plasma frequency is 3.18 eV along [101], 3.16 along b and 3.01 along [10−1], with a root mean square of 3.12. On their own k-mesh, these sums have 0.29 states per eV and atom at the Fermi level.", "The resistivity times λ is 32.9 × 10⁻¹⁶ Ω m² at 4° from [101], 33.7 along b and 35.9 at 4° from [10−1], with a harmonic mean of 34.1."]}, "run_times": {"this_property": ["r²SCAN+rVV10 single point with band energies, 5 runs (16 atoms, 90 k-points): from 26 s (bands at 46 k-points) to 1.9 min (bands at 320 k-points) on 16 vCPUs, summing to 5.0 min.", "BoltzTraP2, band interpolation and Boltzmann transport, 3 runs (16 atoms): from 3 s (5 bands, 46 irreducible k-points) to 4 s (6 bands, 294 irreducible k-points) on 4 vCPUs (AMD EPYC), summing to 10 s.", "Together these used 81 vCPU-minutes."]}}